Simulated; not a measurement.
{"material": "epitaxial SrZr₀.₇₅Ti₀.₂₅O₃ on Ge(001), with 6 added O atoms", "what": "A dielectric film's permittivity, and the inverse capacitance of its ideal interface, calculated in r²SCAN+rVV10", "check_against_measurements": "Neither the interface capacitance nor the permittivity was checked against measurements on such a channel. On six capacitors the same method's interface capacitance failed its check, doing worse than guessing. So it is only this model interface's, and shouldn't be taken for a real device's.", "starting_cell": "A slab has 20 Å of the channel, at r²SCAN's lattice from VASP, under 16 Å of the insulator, in a cell of 65 Å² with vacuum on both sides. Hydrogen closes the channel's back, and one of its deep planes is held. An ordered cell stands in for SrZr₀.₇₅Ti₀.₂₅O₃. The film's crystal is of the Pnma type, strained in the plane by -1.0%. The channel's top atoms form rows of dimers, with half a layer of Sr in their troughs, and the film begins and ends with a plane of its alkaline-earth oxide. The interface has no added oxygen, or one O on each atom of a dimer (four a cell), or one within each dimer too (six). Each was started at three shifts. r²SCAN in our DFT code (PAW, 500 eV) relaxed 9 slabs, to 0.04 eV/Å. The lowest sound one with each amount of oxygen is kept. The thin film has 8 Zr and 4 Ti atoms, and only the bulk that gives its edges has the named shares. The runs that made it aren't among those below.", "relaxation": "r²SCAN+rVV10 in our DFT code relaxed that cell again, to 0.01 eV/Å, on r²SCAN's lattice, at which it leaves the channel in slight tension (about 0.6% in Ge), with no spin and with only its lowest 3 Å held. No atom moved more than 0.37 Å. It wasn't searched for unstable modes.", "warnings": ["The channel is only about 2 to 3 nm thick, so it is a quantum well and not a wafer's inversion layer. The inverse capacitance includes the carriers' depth in it, and so depends on its thickness, on their sign and density, and on whether the interface holds them. In many such cells they spread through the whole well.", "The k-mesh is too coarse to resolve the subbands away from Γ, or any other valleys, and there is no spin–orbit coupling. Neither effect was tested."], "definitions": "The permittivity is along the film's normal. For a film of thickness t, 1/C per area is t/(ε ε₀) plus this one interface's inverse capacitance, and a capacitor's other interface adds its own. t counts from an arbitrary plane between the two sides, at the height 27.43 Å in the structure below, and each Å by which that plane is moved into the film adds 11.29/ε m²/F. A negative value only means that the film acts thinner than t. The added oxide thickness is the same quantity in Å of SiO₂. The channel's quantum capacitance is left out, and is a further term in series, which can be far larger.", "with_relaxed_ions": {"method": "r²SCAN+rVV10, on 3×3 k-points with 0.026 eV of Fermi–Dirac smearing. A charged sheet over the film draws in 3×10¹² holes per cm², and the values come from a straight line through the potential's change in the film. The ions relax in its field, at 0 K, with the film free along its normal and in shear but clamped in its plane. Constant forces cancel those that the first relaxation left.", "program": "Our DFT code (PAW, 500 eV)", "known_error": "The inverse capacitance depends on the model by several m²/F. Two of CaF₂ on Si(111), with 20 and 30 Å of Si, differ by 3.2. Four of SiO₂ on Si(001), with different bonding, were nearly 5 apart in a trial, which missed our bar of 2.9. The permittivity's error is unknown here. In thicker, unstrained crystalline films on metals it was a median of 4% from measurements, but four of five above 30 were 18 to 110% too high.", "warnings": ["Some of these results are doubtful; see the notes after them."], "why_null": "The film is too thin or uneven for one permittivity, which varies by 18% in its middle.", "errors_from_the_lines_bend_and_any_leak_alone": {"permittivity": 10.0, "inverse_capacitance_m2_per_F": 0.3}, "static_permittivity": null, "inverse_interface_capacitance_m2_per_F": 6.4, "added_oxide_thickness_A": 2.2, "notes_on_the_results": {"warnings": ["The gate stack's results may be inaccurate because the permittivity varies by 17.9% near the middle of the film. Use a thicker film of one material.", "So high a permittivity rests on a soft mode, and is very sensitive to the lattice and the temperature."]}}, "with_frozen_ions": {"method": "r²SCAN+rVV10, on 3×3 k-points with 0.026 eV of Fermi–Dirac smearing. A charged sheet over the film draws in 3×10¹² holes per cm², and the values come from a straight line through the potential's change in the film. The ions are frozen.", "program": "Our DFT code (PAW, 500 eV)", "known_error": "The inverse capacitance depends on the model by several m²/F. Two of CaF₂ on Si(111), with 20 and 30 Å of Si, differ by 3.2. Four of SiO₂ on Si(001), with different bonding, were nearly 5 apart in a trial, which missed our bar of 2.9. The permittivity's error is unknown here. In thicker, unstrained crystalline films on metals it was 5% too high on average.", "warnings": ["Some of these results are doubtful; see the notes after them."], "why_null": "The film is too thin or uneven for one permittivity, which varies by 5% in its middle.", "errors_from_the_lines_bend_and_any_leak_alone": {"permittivity": 0.2, "inverse_capacitance_m2_per_F": 0.9}, "electronic_permittivity": null, "inverse_interface_capacitance_m2_per_F": 5.5, "added_oxide_thickness_A": 1.9, "notes_on_the_results": {"warnings": ["The gate stack's results may be inaccurate because the permittivity varies by 4.7% near the middle of the film. Use a thicker film of one material."]}}, "structure": {"about": "As relaxed above.", "cell_in_the_plane_A": [[8.033, 0.0], [0.0, 8.033]], "symbols": "Ge Ge Ge Ge Ge Ge Ge Ge Ge Ge Ge Ge Ge Ge Ge Ge Ge Ge Ge Ge Ge Ge Ge Ge Ge Ge Ge Ge Ge Ge Ge Ge Ge Ge Ge Ge Ge Ge Ge Ge Ge Ge Ge Ge Ge Ge Ge Ge Ge Ge Ge Ge Ge Ge Ge Ge Ge Ge Ge Ge H H H H H H H H O O O O O O Sr Sr O O Sr Sr Sr O Sr O O O O O Zr Ti Zr Ti O O O O O O Sr Sr Sr Sr O O O O O O Zr Zr Zr Zr O O O O O O Sr Sr Sr Sr O O O O O O Zr Ti Zr Ti O O O O O Sr O Sr Sr Sr O O", "positions_A": "0.37 4.03 27.11; 0.36 -0.01 27.12; 3.66 0.01 27.12; 3.66 4.00 27.09; 0.05 6.03 25.71; 0.05 2.00 25.74; 3.98 6.03 25.73; 3.96 2.00 25.71; 2.02 6.03 24.26; 2.00 2.00 24.26; 6.03 6.03 24.37; 6.03 2.01 24.38; 2.01 4.02 22.87; 2.01 0.00 22.87; 6.03 0.00 22.95; 6.03 4.01 22.95; -0.02 4.02 21.51; -0.02 0.00 21.50; 4.04 0.00 21.51; 4.04 4.01 21.51; -0.01 6.02 20.10; -0.01 2.01 20.10; 4.03 6.02 20.10; 4.03 2.01 20.10; 2.01 6.02 18.71; 2.01 2.01 18.70; 6.02 6.02 18.68; 6.03 2.01 18.68; 2.01 4.02 17.29; 2.01 0.00 17.30; 6.03 0.00 17.28; 6.03 4.02 17.28; 0.01 4.02 15.88; 0.01 0.00 15.88; 4.01 0.00 15.88; 4.01 4.02 15.88; 0.00 6.02 14.47; 0.00 2.01 14.47; 4.01 6.02 14.47; 4.01 2.01 14.47; 2.01 6.02 13.06; 2.01 2.01 13.06; 6.03 6.02 13.07; 6.03 2.01 13.07; 2.01 4.02 11.66; 2.01 0.00 11.66; 6.03 0.00 11.66; 6.03 4.02 11.66; 0.00 4.02 10.26; 0.00 0.00 10.26; 4.02 0.00 10.26; 4.02 4.02 10.26; 0.00 6.02 8.85; 0.00 2.01 8.85; 4.02 6.02 8.85; 4.02 2.01 8.85; 2.01 6.02 7.47; 2.01 2.01 7.47; 6.02 6.02 7.47; 6.02 2.01 7.47; 2.01 4.83 6.50; 2.01 7.22 6.50; 2.01 3.21 6.50; 2.01 0.81 6.50; 6.02 4.83 6.50; 6.02 7.22 6.50; 6.02 0.81 6.50; 6.02 3.21 6.50; -0.54 4.05 28.59; -0.55 -0.04 28.60; 4.58 0.04 28.59; 4.57 3.97 28.57; 2.01 4.05 27.74; 2.01 -0.03 27.75; 5.99 6.01 28.63; 6.07 2.02 28.73; -1.84 6.28 43.23; 2.18 2.27 43.24; 0.09 7.86 42.98; 4.10 3.86 42.97; 0.20 4.00 42.97; 1.81 5.90 43.08; 4.21 8.00 42.97; 5.82 1.88 43.08; -1.71 3.95 41.36; 2.30 7.97 41.37; -0.03 1.74 41.37; 3.99 5.76 41.37; -1.97 6.00 41.20; -1.96 2.00 41.22; 2.05 1.99 41.20; 2.06 6.02 41.20; 0.08 6.28 40.98; 4.10 2.27 40.98; 1.78 4.07 40.99; 5.80 8.09 40.98; -1.73 2.15 39.16; 2.28 6.18 39.19; -0.05 4.10 39.15; -0.06 8.12 39.15; 3.97 0.08 39.14; 3.93 4.11 39.14; 1.86 1.76 39.14; 5.87 5.77 39.13; 1.59 4.02 37.30; 5.60 8.03 37.25; 0.02 6.47 37.30; 4.05 2.45 37.28; -1.98 6.02 37.06; 2.04 2.01 37.07; -1.97 2.01 37.08; 2.03 6.03 37.06; 0.03 1.55 36.83; 4.04 5.57 36.85; -1.52 4.01 36.84; 2.50 8.03 36.88; -1.81 6.25 34.99; 2.24 2.26 35.02; 0.11 3.94 34.96; 0.11 7.93 34.96; 4.15 3.93 34.97; 4.12 7.93 34.98; 1.77 5.90 34.98; 5.82 1.86 34.93; -1.74 3.95 33.09; 2.24 7.98 33.15; -0.02 1.79 33.16; 3.99 5.81 33.18; -1.98 6.01 32.93; -1.98 1.97 32.97; 2.06 2.01 32.96; 2.03 6.01 32.94; 0.07 6.23 32.76; 4.13 2.23 32.75; 1.84 4.08 32.86; 5.83 8.09 32.79; -1.72 2.08 30.98; 0.04 3.94 31.13; 2.23 6.14 31.09; 3.90 -0.01 31.10; 0.15 8.12 31.10; 3.86 4.12 31.08; 1.88 1.90 30.94; 5.78 5.87 30.87"}, "run_times": ["r²SCAN+rVV10 relaxation of the stack in our DFT code (144 atoms): 289 s on 32 vCPUs (AMD EPYC).", "r²SCAN+rVV10 gating of the stack with frozen ions in our DFT code (144 atoms): 521 s on 32 vCPUs (AMD EPYC).", "r²SCAN+rVV10 gating of the stack with relaxed ions in our DFT code (144 atoms): 2,866 s on 60 vCPUs (Intel Xeon)."]}